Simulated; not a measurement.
{"property": "nucleation of a metal on a surface: a small cluster, flat against heaped", "metal": "Re", "atoms": 4, "substrate": "bare ZrN(100)", "series": ["Re clusters on bare ZrN(100), by the number of atoms", "Clusters of 4 atoms on bare ZrN(100), by the metal", "Clusters of 4 Re atoms, by the substrate"], "slab": "The slab was cut from the bulk crystal, with 4 atomic layers. The lowest 2 are held at the bulk's places. Its cell has 104 atoms. ", "method": "Plane-wave PAW DFT, with a dipole correction, a 3×3 k-mesh and 0.15 eV of Gaussian smearing, from which the energies are extrapolated to none. r²SCAN+rVV10 (cutoff 510 eV) chose the structures. RPBE (510 eV) and PBEsol (510 eV) relaxed those again wherever they give a value, with no wider search. All are on r²SCAN+rVV10's lattice. In the DFT code each final energy had a search for lower electronic states with collinear spins, which doesn't try every magnetic order. There is no spin–orbit, zero-point or thermal term, and no vibrations were calculated. The free atom is in each method's lowest state, which needn't be the real atom's.", "search": "The learned potentials PET-MAD-S v1.6.0 and PET-OMat-S v1.0.0 (with D3) and a third one relaxed 450 random, grown and altered starts, and any that split or came within 4.3 Å of its periodic image was dropped. r²SCAN+rVV10 at 450 eV on a 2×2 k-mesh shifted off Γ began to relax 13 of their low structures, and went on with 4, of which 2 had the full settings. A potential also chose some of the relaxations' steps, but every structure here ends on DFT's own forces (at most 0.06 eV/Å, or 0.08 in the other relaxed methods).", "definitions": "A cluster is heaped if an atom sits on top of others, or stands over 1.2 Å above one and clearly further from the slab, so an upright one counts. Any other is called flat, and can be tilted, puckered or even three-dimensional. Either may be a saddle. One under which a bond of the slab has parted counts apart, as reacted. Reactions, alloying and defects weren't searched for. But for their difference, the energies are of the lower of flat and heaped, and a positive binding is a gain.", "known_errors": "This method missed our own marks against measurements. In r²SCAN+rVV10, dimers' binding on metals had a median error of 47% (0.09 eV; always guessing the measured median gives 34%), too strong in 6 of 14, with the right sign in 10 of 11 changes over 0.1 eV. Lone atoms' binding, nearly all on metals, had a median error of 26% (0.53 eV; always guessing the measured median gives 15%), too strong in 21 of 26, with the right sign in 48 of 62 changes over 0.1 eV. Whether the flat cluster of six is the lower gave the observed wetting in 50 of 59 pairs, and wrongly said 'wets' in 9 and 'does not wet' in 0, while guessing that metals alone are wetted gets 50. No nitride, silica or passivated face was among these. A search of twice the effort from another seed, on 25 random pairs of this sort, ended over 0.1 eV lower for 8 of 129 structures and as much higher for 1 (by at most 1.2 eV, or 11% of that one's binding against free atoms). It found 6 forms that the first hadn't, and missed 3. With a denser mesh (and a metal one layer thicker) or a wider sheet, the binding per atom of 12 clusters of four against free atoms moved by at most 0.09 eV (2%). Heaped less flat moved by at most 0.11 eV (10% of its mean size), but for one case whose new search missed the lowest heap, by 2.0 eV.", "doubts": ["Some of these results are doubtful; see the notes after them."], "energies_eV": {"heaped less flat, for the whole cluster (positive if flat is lower)": {"r²SCAN+rVV10": 0.99, "RPBE": 0.9, "PBEsol": 1.45}, "binding per atom, against lone adatoms": {"r²SCAN+rVV10": 1.5, "RPBE": 1.45, "PBEsol": 1.7}, "binding of the last atom, against a lone adatom": {"r²SCAN+rVV10": 2.9, "RPBE": 2.67, "PBEsol": 3.23}, "energy per atom over the bulk metal": {"r²SCAN+rVV10": 2.25, "RPBE": 2.18, "PBEsol": 2.26}, "binding per atom, against free atoms": {"r²SCAN+rVV10": 5.71, "RPBE": 4.87, "PBEsol": 6.53}, "binding against two clusters, of 2 and 2 atoms": {"r²SCAN+rVV10": 2.9, "RPBE": 2.91, "PBEsol": 3.5}}, "agreement_on_the_sign": {"heaped less flat, for the whole cluster (positive if flat is lower)": "all 3 methods agree", "binding per atom, against lone adatoms": "all 3 methods agree"}, "structures_in_r²SCAN+rVV10": {"surface_cell_ang": [[11.67, 0.0], [0.0, 11.67]], "flat": {"shape": "planar", "raised_atoms": 0, "distances_between_neighbours_ang": [2.4, 2.4, 2.43, 2.43], "each_atom's_nearest_in_the_slab_ang": ["N 2.04", "N 2.04", "N 2.04", "N 2.04"], "heights_over_the_clean_slab's_highest_atom_but_H_ang": [1.8, 1.8, 1.8, 1.8], "largest_move_of_a_slab_atom_but_H_ang": 0.17, "bader_charge_e": -0.94, "atoms'_Hirshfeld_moments_muB": [0.6, 0.6, -0.6, -0.6], "moment_of_the_cell_muB": 0.0, "work_function_eV": 4.21, "binding_within_the_cluster_lifted_off_and_frozen_eV": 10.95, "binding_of_that_frozen_cluster_to_the_slab_eV": 11.88, "distance_to_its_periodic_image_ang": 8.3, "atoms_from_its_middle_ang": ["Re -0.34 1.67 0.00", "Re -1.68 -0.33 0.00", "Re 0.34 -1.67 0.00", "Re 1.68 0.33 0.00"], "nearest_slab_atoms_ang": ["N 0.45 -2.25 -1.95", "N -0.45 2.25 -1.95", "N 2.25 0.45 -1.95", "N -2.25 -0.45 -1.95", "Zr 0.00 0.00 -2.09", "Zr 2.77 -1.84 -1.81", "Zr -2.77 1.84 -1.81", "Zr -1.84 -2.77 -1.82", "Zr 1.84 2.77 -1.82"]}, "heaped": {"shape": "three-dimensional", "raised_atoms": 1, "distances_between_neighbours_ang": [2.4, 2.41, 2.41, 2.62, 2.62], "each_atom's_nearest_in_the_slab_ang": ["Zr 3.11", "N 2.05", "N 1.99", "N 1.99"], "heights_over_the_clean_slab's_highest_atom_but_H_ang": [3.04, 1.86, 1.77, 1.77], "largest_move_of_a_slab_atom_but_H_ang": 0.19, "bader_charge_e": -1.28, "atoms'_Hirshfeld_moments_muB": [1.1, 0.6, 0.8, 0.8], "moment_of_the_cell_muB": 3.4, "work_function_eV": 3.82, "binding_within_the_cluster_lifted_off_and_frozen_eV": 9.85, "binding_of_that_frozen_cluster_to_the_slab_eV": 11.99, "distance_to_its_periodic_image_ang": 7.8, "atoms_from_its_middle_ang": ["Re -0.72 -0.14 0.93", "Re 1.34 0.27 -0.25", "Re 0.08 -2.03 -0.34", "Re -0.71 1.90 -0.34"], "nearest_slab_atoms_ang": ["N -0.02 -2.35 -2.30", "N -0.92 2.16 -2.30", "N 1.79 0.36 -2.24", "Zr -0.61 -0.12 -2.18", "Zr 2.29 -1.92 -2.12", "Zr 1.38 2.66 -2.11", "Zr -3.20 1.71 -2.11", "Zr -2.29 -2.81 -2.11", "Zr -1.39 4.39 -2.13", "Zr 0.42 -4.59 -2.13", "Zr 4.05 0.81 -2.14"]}}, "lone_adatom": {"binding_against_the_free_atom_eV": {"r²SCAN+rVV10": 4.21, "RPBE": 3.41, "PBEsol": 4.82}, "in_r²SCAN+rVV10": {"each_atom's_nearest_in_the_slab_ang": ["N 1.94"], "heights_over_the_clean_slab's_highest_atom_but_H_ang": [1.66], "largest_move_of_a_slab_atom_but_H_ang": 0.28, "bader_charge_e": -0.82, "atoms'_Hirshfeld_moments_muB": [0.6], "moment_of_the_cell_muB": 0.7, "work_function_eV": 2.59}}, "free_atom's_unpaired_electrons": {"r²SCAN+rVV10": 5.0, "RPBE": 5.0, "PBEsol": 5.0}, "bulk_metal_cohesive_energy_eV": {"r²SCAN+rVV10": 7.96, "RPBE": 7.05, "PBEsol": 8.79}, "clean_slab_in_r²SCAN+rVV10": {"work_function_eV": 2.29}, "other_runs": "Those of the lone adatom, the clean slab and the other references are in this pair's record of two atoms, and each smaller cluster's in its own.", "notes_on_the_results": {"doubts": ["The program questioned the state or energy of the heaped cluster of 3 in r²SCAN+rVV10 (density_in_vacuum) and the heaped cluster of 3 in RPBE (density_in_vacuum)."]}, "run_times": ["relaxations with a learned potential, and not DFT, 5 runs (108 atoms): 1 to 21 s each on one shared H100.", "search for a cluster's structures on the learned potential PET-MAD-S v1.6.0 (108 atoms): 574 s on 8 vCPUs (AMD EPYC).", "search for a cluster's structures on the learned potential PET-OMat-S v1.0.0 (108 atoms): 468 s on 8 vCPUs (AMD EPYC).", "r²SCAN+rVV10 points of a first look at a cluster, in the DFT code, 4 runs (108 atoms): 15 to 29 s each on one H100.", "r²SCAN+rVV10 points of a first look at a cluster (first steps chosen on PET-OMat-S v1.0.0, corrected to them), in the DFT code, 4 runs (108 atoms): 20 to 40 s each on one H100.", "r²SCAN+rVV10 points of a first look at a cluster (first steps chosen on PET-MAD-S v1.6.0, corrected to them), in the DFT code, 5 runs (108 atoms): 23 to 30 s each on one H100.", "r²SCAN+rVV10 points that relax a cluster (first steps chosen on PET-OMat-S v1.0.0, corrected to them), in the DFT code (108 atoms): 30 s on one H100.", "r²SCAN+rVV10 points that relax a cluster (first steps chosen on PET-MAD-S v1.6.0, corrected to them), in the DFT code, 3 runs (108 atoms): 29 to 32 s each on one H100.", "r²SCAN+rVV10 points that relax a cluster, with the search for lower states (first steps chosen on PET-OMat-S v1.0.0, corrected to them), in the DFT code (108 atoms): 80 s on one H100.", "r²SCAN+rVV10 points that relax a cluster, with the search for lower states (first steps chosen on PET-MAD-S v1.6.0, corrected to them), in the DFT code (108 atoms): 91 s on one H100.", "RPBE points that relax a cluster, with the search for lower states (first steps chosen on PET-OMat-S v1.0.0, corrected to them), in the DFT code (108 atoms): 69 s on one H100.", "PBEsol points that relax a cluster, with the search for lower states (first steps chosen on PET-OMat-S v1.0.0, corrected to them), in the DFT code (108 atoms): 41 s on one H100.", "r²SCAN+rVV10 single points of a cluster lifted off its slab, with the search for lower states, in the DFT code, 2 runs (4 atoms): 20 to 26 s each on one H100.", "RPBE points that relax a cluster, with the search for lower states (first steps chosen on PET-MAD-S v1.6.0, corrected to them), in the DFT code (108 atoms): 77 s on one H100.", "PBEsol points that relax a cluster, with the search for lower states (first steps chosen on PET-MAD-S v1.6.0, corrected to them), in the DFT code (108 atoms): 73 s on one H100."]}